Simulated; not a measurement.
{"material": "P-4m2 HgCdTe₂(001) [zincblende (100)] on P4/nmm BiOBr(001)", "family": "junctions of semiconductors and insulators", "design": {"substrate": "BiOBr", "film": "HgCdTe2", "fit": 1}, "method": "One abrupt interface between two stoichiometric slabs in vacuum, at 0 K, with the film strained to the substrate. Indices are on the axes of each space group's standard setting. Each crystal was relaxed beforehand in r²SCAN+rVV10 in VASP. The learned potential PET-MAD ranked its faces and endings, and with D3 chose the arrangement, and but for magnetic metals and some other magnets set the film's thinning and inner displacements and each slab's far face, which DFT holds as they are. r²SCAN+rVV10 in our DFT code (PAW, 480 eV, dipole correction) relaxed up to 6 Å on each side of the interface, and the same atoms of each slab alone, for up to three pairs of endings. The values are those of the pair with the highest work of separation less the cost of its two cuts, which is the potential's less what the bare slabs gain in DFT. Band edges are those of the unstrained bulk crystals in HSE06, plus any spin–orbit shift, lined up by the atoms' potentials in each slab's middle, and followed to the interface along any field there. The spin–orbit shifts of BiOBr and HgCdTe₂ are HSE06's own, on that build. They're how far the whole zone's edges move, against the mean potential, when the coupling is turned on.", "check_against_measurements": {"summary": "The valence offsets were compared with published measurements on 103 pairs, whatever face was measured, and the conduction offsets on 40, many of them derived from measured gaps. They were 0.91 and 0.93 eV off (root mean square). Half of the valence offsets were within 0.38 eV, but 19 missed by over 1 eV, and the worst by 3.9 eV. Sorted afterwards, those with a face that is said to be made neutral by a partly filled plane, or with a warning of a field, did no better than predicting no change, and those with a gap of over 6 eV were about 1.2 eV off. The work and the dipole are unchecked. About a fifth of the library was added after this comparison: most of its magnets, ordered alloys and semimetals, every crystal of over 24 atoms, and those with Pr, Nd or a noble gas.", "properties": {"valence offset": {"bar": "missed, with a mean error in a change of 0.92 eV, against a bar of 0.35 and 1.76 for predicting no change", "least_change_taken_as_resolved": "0.95 eV"}, "conduction offset": {"bar": "missed, with a mean error in a change of 0.70 eV, against a bar of 0.35 and 1.42 for predicting no change", "least_change_taken_as_resolved": "0.95 eV"}}}, "warnings": ["Under this face, HgCdTe₂'s ordered cell has planes with unlike shares of Hg and Cd, where a random alloy's are alike. So its bare levels and the values belong to this ordering and ending, and needn't be the alloy's.", "HgCdTe₂ is a small ordered cell, which stands for a crystal whose mixed atoms are usually disordered. Its gap and band edges may differ from a random one's by a few tenths of an eV.", "Nothing tests how far the two crystals would react in time, or whether this interface could be grown. Other faces, endings or oxygen contents can give very different values."], "caution": "Some of these results are doubtful; see the notes after them.", "substrate": {"formula": "BiOBr", "space_group": "P4/nmm", "lattice_lengths_A": [3.926, 3.926, 8.146], "face": "(001)", "cells_in_the_ending": 1, "outer_planes_before_relaxing": "Br, Bi at 1.5 Å, O₂ at 2.8 Å", "on_the_relaxed_bare_face": "each element's outermost atom lies at a depth of 0.0 Å for Br, 1.6 Å for Bi and 2.8 Å for O", "hse06_gap_eV": 2.68, "r2scan_rvv10_gap_without_spin_orbit_coupling_eV": 2.52, "spin_orbit_coupling_included": true, "bare_ionisation_energy_eV": 7.83, "bare_electron_affinity_eV": 5.15}, "film": {"formula": "HgCdTe2", "space_group": "P-4m2", "lattice_lengths_A": [4.609, 4.609, 6.555], "face": "(001)", "cells_in_the_ending": 2, "outer_planes_before_relaxing": "Hg, Te₂ at 1.6 Å", "on_the_relaxed_bare_face": "each element's outermost atom lies at a depth of 0.0 Å for Hg, 0.1 Å for Te and 1.9 Å for Cd", "note": "The lattice lengths are the unstrained crystal's, and the bare levels the strained film's.", "hse06_gap_eV": 0.38, "r2scan_rvv10_gap_without_spin_orbit_coupling_eV": 0.29, "spin_orbit_coupling_included": true, "bare_ionisation_energy_eV": 4.9, "bare_electron_affinity_eV": 4.51}, "fit": "4 cells of HgCdTe₂(001) on 5 of BiOBr(001), with [010] along [120], in 77.1 Å² and 154 atoms; the film is strained by −4.8% and −4.8% in the plane and +6.6% along its normal", "values": {"valence_offset_eV": null, "conduction_offset_eV": null, "work_of_separation_J_per_m2": 0.21, "shortest_distance_across_A": 3.56, "interface_dipole_eV": null, "alignment": null}, "standard_errors": {}, "definitions": {"valence_offset_eV": "The film's valence edge less the substrate's.", "conduction_offset_eV": "The film's conduction edge less the substrate's.", "work_of_separation_J_per_m2": "The energy to part the interface into two relaxed slabs, with the film still strained.", "shortest_distance_across_A": "The shortest distance between an atom of the substrate and one of the film.", "interface_dipole_eV": "How far joining raises the film's levels against the substrate's, from where a common vacuum level puts them."}, "search": ["the learned potential PET-MAD, with D3's dispersion, relaxed 32 placings, and has a work of separation of 0.24 J/m² for this one", "BiOBr ends, before relaxing and in one cell of its face, in Br, Bi at 1.5 Å, O₂ at 2.8 Å", "HgCdTe₂(001) is made neutral by a partly filled outer plane, and ends, before relaxing and in 2 cells of its face, in Hg, Te₂ at 1.6 Å", "HgCdTe₂'s indices are on its ordered cell's axes, and its (001) is the (100) face of its parent zincblende"], "other_endings": [], "bonding": "shortest distance across 3.56 Å (Hg–Br, the film's atom first); contacts within 1.17 times their covalent radii and 0.7 Å of both atoms' shortest: none", "structure": {"cell_A": [[3.926, 7.851, 0.0], [-7.851, 3.926, 0.0], [0.0, 0.0, 64.0]], "symbols": "Br Bi O O Bi Br Br Bi O O Bi Br Br Bi O O Bi Br Br Bi O O Bi Br Br Bi O O Bi Br Br Bi O O Bi Br Br Bi O O Bi Br Br Bi O O Bi Br Br Bi O O Bi Br Br Bi O O Bi Br Br Bi O O Bi Br Br Bi O O Bi Br Br Bi O O Bi Br Br Bi O O Bi Br Br Bi O O Bi Br Hg Te Te Cd Cd Te Te Hg Hg Te Te Cd Cd Te Te Hg Hg Te Te Cd Cd Te Te Hg Hg Te Te Cd Cd Te Te Hg Hg Te Te Cd Cd Te Te Hg Hg Te Te Cd Cd Te Te Hg Hg Te Te Cd Cd Te Te Hg Hg Te Te Cd Cd Te Te Hg", "substrate_atoms": 90, "positions_from_the_learned_potential_A": [[-1.97, 3.93, 6.95], [-3.93, 5.89, 8.54], [-3.93, 3.93, 9.78], [-1.97, 5.89, 9.78], [-1.97, 3.93, 11.03], [-3.93, 5.89, 12.57], [-1.96, 3.93, 15.12], [-3.93, 5.89, 16.67], [-3.93, 3.93, 17.92], [-1.96, 5.89, 17.92], [-1.96, 3.93, 19.17], [-3.93, 5.89, 20.71], [-1.96, 3.93, 23.27], [-3.93, 5.88, 24.79], [-3.92, 3.92, 26.05], [-1.96, 5.88, 26.05], [-1.96, 3.93, 27.28], [-3.88, 5.9, 28.87], [-1.97, 7.86, 6.95], [-3.93, 9.81, 8.54], [-3.93, 7.85, 9.78], [-1.97, 9.82, 9.78], [-1.97, 7.85, 11.03], [-3.93, 9.81, 12.57], [-1.96, 7.85, 15.12], [-3.93, 9.81, 16.67], [-3.93, 7.85, 17.92], [-1.96, 9.81, 17.92], [-1.96, 7.85, 19.17], [-3.93, 9.81, 20.71], [-1.96, 7.85, 23.27], [-3.93, 9.81, 24.79], [-3.92, 7.86, 26.04], [-1.96, 9.82, 26.04], [-1.96, 7.86, 27.27], [-3.93, 9.86, 28.88], [-5.89, 3.93, 6.95], [-0.01, 1.96, 8.54], [-0.0, 0.0, 9.78], [-5.89, 5.89, 9.78], [-5.89, 3.93, 11.03], [0.0, 1.96, 12.57], [-5.89, 3.93, 15.12], [0.0, 1.96, 16.67], [0.0, 0.0, 17.92], [-5.89, 5.89, 17.92], [-5.89, 3.93, 19.17], [0.0, 1.96, 20.71], [-5.89, 3.93, 23.27], [-0.0, 1.96, 24.78], [-0.0, 0.0, 26.04], [-5.89, 5.89, 26.04], [-5.88, 3.93, 27.28], [0.03, 1.95, 28.89], [1.96, 3.93, 6.95], [-0.01, 5.89, 8.54], [-0.0, 3.93, 9.78], [1.96, 5.89, 9.78], [1.96, 3.93, 11.03], [0.0, 5.89, 12.57], [-5.89, 7.85, 15.12], [0.0, 5.89, 16.67], [0.0, 3.93, 17.92], [1.96, 5.89, 17.92], [-5.89, 7.85, 19.17], [0.0, 5.89, 20.71], [-5.89, 7.85, 23.27], [0.0, 5.89, 24.79], [0.0, 3.92, 26.04], [1.97, 5.89, 26.05], [-5.89, 7.84, 27.26], [-0.02, 5.84, 28.87], [1.96, 7.86, 6.95], [-0.01, 9.81, 8.54], [-0.0, 7.85, 9.78], [-1.97, 1.96, 9.78], [1.96, 7.85, 11.03], [-3.93, 1.96, 12.57], [1.96, 7.85, 15.12], [-3.93, 1.96, 16.67], [0.0, 7.85, 17.92], [-1.96, 1.96, 17.92], [1.96, 7.85, 19.17], [-3.93, 1.96, 20.71], [1.96, 7.85, 23.27], [-0.0, 9.81, 24.79], [-0.0, 7.85, 26.05], [-1.96, 1.96, 26.04], [1.97, 7.86, 27.27], [-0.03, 9.81, 28.93], [1.33, 8.73, 57.05], [-1.01, 9.91, 56.91], [3.68, 7.57, 56.92], [2.33, 5.8, 55.13], [-1.6, 7.76, 55.12], [-3.57, 8.72, 53.38], [-5.52, 4.82, 53.38], [1.34, 8.73, 51.63], [-2.58, 10.7, 51.63], [-0.62, 9.71, 49.87], [3.31, 7.75, 49.87], [2.33, 5.79, 48.13], [-1.6, 7.75, 48.13], [-3.56, 8.73, 46.4], [-5.53, 4.81, 46.4], [1.34, 8.73, 44.64], [-2.58, 10.7, 44.64], [-0.62, 9.71, 42.89], [3.31, 7.75, 42.89], [2.33, 5.79, 41.15], [-1.6, 7.75, 41.15], [-3.56, 8.73, 39.41], [-5.53, 4.81, 39.41], [1.34, 8.73, 37.66], [-2.58, 10.7, 37.66], [-0.62, 9.76, 35.92], [3.32, 7.75, 35.92], [2.35, 5.75, 34.18], [-1.57, 7.75, 34.2], [-3.75, 8.25, 32.45], [-5.42, 5.13, 32.33], [-2.61, 10.61, 32.09], [-4.55, 6.77, 57.05], [0.96, 4.02, 56.91], [-2.2, 5.61, 56.92], [-3.56, 3.84, 55.13], [0.36, 1.87, 55.12], [-1.61, 2.83, 53.38], [0.37, 6.78, 53.38], [-4.54, 6.77, 51.63], [-0.62, 4.81, 51.63], [1.34, 3.83, 49.87], [-2.58, 5.79, 49.87], [-3.56, 3.83, 48.13], [0.36, 1.86, 48.13], [-1.6, 2.84, 46.4], [0.36, 6.77, 46.4], [-4.54, 6.77, 44.64], [-0.62, 4.81, 44.64], [1.34, 3.83, 42.89], [-2.58, 5.79, 42.89], [-3.56, 3.83, 41.15], [0.36, 1.86, 41.15], [-1.6, 2.84, 39.41], [0.36, 6.77, 39.41], [-4.54, 6.77, 37.66], [-0.62, 4.81, 37.66], [1.31, 3.79, 35.91], [-2.58, 5.77, 35.92], [-3.6, 3.86, 34.11], [0.31, 1.86, 34.11], [-1.8, 2.58, 32.33], [0.63, 7.23, 32.48], [-0.59, 4.91, 32.12]], "relaxed_positions_A": [[-1.97, 3.93, 6.95], [-3.93, 5.89, 8.54], [-3.93, 3.93, 9.78], [-1.97, 5.89, 9.78], [-1.97, 3.93, 11.03], [-3.93, 5.89, 12.57], [-1.96, 3.93, 15.12], [-3.93, 5.89, 16.67], [-3.93, 3.93, 17.92], [-1.96, 5.89, 17.92], [-1.96, 3.93, 19.17], [-3.93, 5.89, 20.71], [-1.96, 3.93, 23.27], [-3.92, 5.89, 24.81], [-3.92, 3.92, 26.05], [-1.96, 5.89, 26.05], [-1.97, 3.93, 27.3], [-3.89, 5.9, 28.86], [-1.97, 7.86, 6.95], [-3.93, 9.81, 8.54], [-3.93, 7.85, 9.78], [-1.97, 9.82, 9.78], [-1.97, 7.85, 11.03], [-3.93, 9.81, 12.57], [-1.96, 7.85, 15.12], [-3.93, 9.81, 16.67], [-3.93, 7.85, 17.92], [-1.96, 9.81, 17.92], [-1.96, 7.85, 19.17], [-3.93, 9.81, 20.71], [-1.96, 7.85, 23.27], [-3.93, 9.82, 24.81], [-3.92, 7.85, 26.05], [-1.96, 9.82, 26.05], [-1.96, 7.85, 27.29], [-3.94, 9.86, 28.86], [-5.89, 3.93, 6.95], [-0.01, 1.96, 8.54], [-0.0, 0.0, 9.78], [-5.89, 5.89, 9.78], [-5.89, 3.93, 11.03], [0.0, 1.96, 12.57], [-5.89, 3.93, 15.12], [0.0, 1.96, 16.67], [0.0, 0.0, 17.92], [-5.89, 5.89, 17.92], [-5.89, 3.93, 19.17], [0.0, 1.96, 20.71], [-5.89, 3.93, 23.27], [-0.0, 1.96, 24.81], [-0.0, 0.01, 26.06], [-5.88, 5.89, 26.05], [-5.88, 3.93, 27.3], [0.02, 1.96, 28.87], [1.96, 3.93, 6.95], [-0.01, 5.89, 8.54], [-0.0, 3.93, 9.78], [1.96, 5.89, 9.78], [1.96, 3.93, 11.03], [0.0, 5.89, 12.57], [-5.89, 7.85, 15.12], [0.0, 5.89, 16.67], [0.0, 3.93, 17.92], [1.96, 5.89, 17.92], [-5.89, 7.85, 19.17], [0.0, 5.89, 20.71], [-5.89, 7.85, 23.27], [0.0, 5.89, 24.81], [0.0, 3.92, 26.05], [1.96, 5.89, 26.06], [-5.89, 7.84, 27.28], [-0.01, 5.85, 28.84], [1.96, 7.86, 6.95], [-0.01, 9.81, 8.54], [-0.0, 7.85, 9.78], [-1.97, 1.96, 9.78], [1.96, 7.85, 11.03], [-3.93, 1.96, 12.57], [1.96, 7.85, 15.12], [-3.93, 1.96, 16.67], [0.0, 7.85, 17.92], [-1.96, 1.96, 17.92], [1.96, 7.85, 19.17], [-3.93, 1.96, 20.71], [1.96, 7.85, 23.27], [-0.0, 9.82, 24.81], [-0.0, 7.85, 26.06], [-1.96, 1.96, 26.05], [1.97, 7.86, 27.29], [-0.03, 9.82, 28.9], [1.33, 8.73, 57.06], [-1.01, 9.91, 56.91], [3.68, 7.57, 56.92], [2.32, 5.8, 55.13], [-1.61, 7.75, 55.12], [-3.58, 8.72, 53.38], [-5.52, 4.82, 53.38], [1.34, 8.73, 51.63], [-2.59, 10.69, 51.63], [-0.62, 9.71, 49.88], [3.3, 7.75, 49.88], [2.32, 5.79, 48.14], [-1.6, 7.75, 48.14], [-3.57, 8.73, 46.4], [-5.53, 4.81, 46.4], [1.34, 8.73, 44.65], [-2.59, 10.69, 44.65], [-0.62, 9.71, 42.89], [3.3, 7.75, 42.89], [2.32, 5.79, 41.15], [-1.6, 7.75, 41.15], [-3.57, 8.73, 39.41], [-5.53, 4.81, 39.41], [1.34, 8.73, 37.66], [-2.59, 10.69, 37.66], [-0.63, 9.74, 35.93], [3.32, 7.74, 35.92], [2.35, 5.76, 34.19], [-1.58, 7.75, 34.2], [-3.77, 8.24, 32.43], [-5.39, 5.16, 32.37], [-2.61, 10.62, 32.18], [-4.56, 6.77, 57.06], [0.95, 4.02, 56.91], [-2.21, 5.61, 56.92], [-3.57, 3.83, 55.13], [0.36, 1.86, 55.12], [-1.62, 2.83, 53.38], [0.36, 6.78, 53.38], [-4.55, 6.77, 51.63], [-0.62, 4.81, 51.63], [1.34, 3.82, 49.88], [-2.59, 5.79, 49.88], [-3.57, 3.82, 48.14], [0.36, 1.86, 48.14], [-1.6, 2.84, 46.4], [0.36, 6.77, 46.4], [-4.55, 6.77, 44.65], [-0.62, 4.81, 44.65], [1.34, 3.82, 42.89], [-2.59, 5.79, 42.89], [-3.57, 3.82, 41.15], [0.36, 1.86, 41.15], [-1.6, 2.84, 39.41], [0.36, 6.77, 39.41], [-4.55, 6.77, 37.66], [-0.62, 4.81, 37.66], [1.31, 3.81, 35.92], [-2.57, 5.77, 35.92], [-3.59, 3.85, 34.15], [0.32, 1.86, 34.15], [-1.81, 2.51, 32.37], [0.62, 7.24, 32.44], [-0.6, 4.88, 32.21]], "largest_force_eV_per_A": 0.031}, "notes_on_the_results": {"warnings": ["HgCdTe₂'s bare levels, and so the dipole, are those of its partly filled plane, and may be far from a real surface's. So may the line-up, where the crystals hardly bond.", "The joined cell has rearranged, moving an atom of Hg in HgCdTe₂ by 1.5 Å, and another search could end elsewhere.", "Alone, the slab of HgCdTe₂ has rearranged, moving an atom of Hg by 1.6 Å, much as in the joined cell. Its bare levels are that slab's, and the work is measured against it.", "The comparison with measurements had no search of the whole zone, and took every spin–orbit shift from r²SCAN, so it doesn't test how the edges of BiOBr and HgCdTe₂ are found here."], "why_null": "Values of valence_offset_eV, conduction_offset_eV, interface_dipole_eV and alignment that aren't known to be sound are left out."}, "run_times": ["structure search with the learned potential PET-MAD and D3 (154 atoms): 231 s on 16 vCPUs (AMD EPYC).", "r²SCAN+rVV10 potentials and edges of a bulk crystal in our DFT code, 2 runs (4 to 6 atoms): 4 to 6 s each on 16 vCPUs (AMD EPYC).", "HSE06 band edges of a bulk crystal in our DFT code, 2 runs (4 to 6 atoms): 8 s each on 16 vCPUs (AMD EPYC).", "r²SCAN+rVV10 relaxation of a slab in our DFT code, 3 runs (64 to 154 atoms): 30 to 701 s each on 16 vCPUs (AMD EPYC, Intel Xeon).", "r²SCAN+rVV10 single point of a slab in our DFT code (154 atoms): 403 s on 60 vCPUs (Intel Xeon).", "r²SCAN+rVV10 single point of a slab in our DFT code, 2 runs (64 to 90 atoms): 80 to 238 s each on 16 vCPUs (AMD EPYC, Intel Xeon).", "HSE06 band edges of BiOBr, at listed points and over the zone, in our DFT code (6 atoms): 13 s on 16 vCPUs (AMD EPYC).", "HSE06 band edges of BiOBr over the zone, without and with spin–orbit coupling, each started from r²SCAN, in our DFT code (6 atoms): 175 s on 16 vCPUs (Intel Xeon).", "HSE06 band edges of HgCdTe₂, at listed points and over the zone, in our DFT code (4 atoms): 13 s on 16 vCPUs (AMD EPYC).", "HSE06 band edges of HgCdTe₂ over the zone, without and with spin–orbit coupling, each started from r²SCAN, in our DFT code (4 atoms): 36 s on 16 vCPUs (Intel Xeon)."]}